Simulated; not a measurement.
{"formula": "Ca2Te3O8", "space_group": "P-1", "property": "effective masses", "method": {"name": "r²SCAN without spin–orbit coupling or phonons, as the bare bands' conductivity masses, averaged over each edge's carriers at 300 K", "program": "The DFT code and BoltzTraP2 26.3.1", "known_error": "In our tests against HSE06 with spin–orbit coupling, r²SCAN's mean masses were 8% off for the electrons of 12 semiconductors and 13% off for the holes of nine, which were mostly too light."}, "notes": ["A carrier's mass is the harmonic mean over directions.", "The distance to the next band is the least at one k-point, among the states within 0.1 eV of the edge.", "Coordinates of k are in the reciprocal axes of the conventional cell.", "The remaining notes are on the crystal's structure and ground state.", "The gap in r²SCAN is typically 20 to 30% too narrow, by our tests."], "caution": "The crystal's structure or ground state is in some doubt; see the notes after the results.", "structure": {"cell": {"a": 5.566, "b": 8.697, "c": 8.856, "alpha": 90.56, "beta": 98.06, "gamma": 97.59}, "sites": [["Ca", "2i", 0.2238, 0.3495, 0.0379], ["Ca", "2i", 0.2584, 0.5283, 0.6435], ["Te", "2i", 0.2495, 0.1821, 0.4279], ["Te", "2i", 0.3068, 0.931, 0.8402], ["Te", "2i", 0.3165, 0.7063, 0.2247], ["O", "2i", 0.0075, 0.0402, 0.2858], ["O", "2i", 0.0307, 0.566, 0.1845], ["O", "2i", 0.0411, 0.3217, 0.4706], ["O", "2i", 0.1796, 0.7559, 0.9358], ["O", "2i", 0.3081, 0.0921, 0.982], ["O", "2i", 0.3985, 0.2848, 0.2756], ["O", "2i", 0.4465, 0.6446, 0.4244], ["O", "2i", 0.4882, 0.4187, 0.8613]], "relaxed_in": "r²SCAN", "starting_structure": "a guess, made by putting other elements into another crystal's structure, and relaxing or resizing it with learned potentials"}, "values": {"electron_mass_mₑ": 1.9, "electron_masses_by_direction_mₑ": {"at 10° from [101]": 0.85, "at 17° from [10−1]": 3.6, "at 5° from the normal to the ac plane": 10}, "electron_density_of_states_mass_mₑ": 2.8, "effective_density_of_conduction_states_at_300_K_per_cm3": 1.2e+20, "conduction_bottom_at": "zone-boundary point k = (−0.5, 0.5, 0.5)", "distance_to_the_next_conduction_band_eV": 0.21, "hole_mass_mₑ": 2.7, "hole_masses_by_direction_mₑ": {"at 14° from [110]": 1.5, "at 17° from [1−11]": 2.5, "at 22° from [10−1]": 19}, "hole_density_of_states_mass_mₑ": 3.6, "effective_density_of_valence_states_at_300_K_per_cm3": 1.7e+20, "valence_top_at": "zone-boundary point k = (0.5, 0, −0.5)", "distance_to_the_next_valence_band_eV": 0.06}, "ground_state": {"method": "r²SCAN", "program": "dft", "energy_above_hull_meV_per_atom": 18, "magnetic_order": "none"}, "notes_on_the_results": {"notes": ["The remaining notes are on the crystal's structure and ground state.", "Another structure of this formula, one built by analogy with a form of Pb₂Te₃O₈, in space group Cmcm, lies 14 meV per atom below the crystal."]}, "run_times": {"this_property": ["r²SCAN single point with band energies, 5 runs (26 atoms, 24 k-points): from 20 s (bands at 74 k-points) to 73 s (bands at 320 k-points) on 16 vCPUs, summing to 3.2 min.", "BoltzTraP2, band interpolation and Boltzmann transport (26 atoms, 6 bands, 597 irreducible k-points): 6 s on 4 vCPUs (AMD EPYC).", "Together these used 52 vCPU-minutes."]}}